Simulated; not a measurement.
{"subject": "a clean grain boundary", "material": "Si (diamond)", "boundary": "Σ65 (810)[001] symmetric tilt boundary", "method": "Plane-wave PAW DFT in our DFT code, at 0 K, without vibrations or spin–orbit coupling. The cell is a periodic bicrystal of 208 atoms, with two equivalent boundaries about 18 Å apart. r²SCAN relaxed its atoms (to 0.01 eV/Å, from a shaken start in place of the program's test for saddles) and its third vector, with the other two held at r²SCAN's bulk lattice. The boundary's energy is the bicrystal's excess over the perfect crystal, on the same k-points in the plane. The work of separation is the energy to part one boundary into two faces in the same repeat, so it has no plastic work and no larger reconstruction. The faces are as the cut leaves them, and may keep part of the boundary. r²SCAN relaxed the faces on a coarser mesh, and their energy is on the bicrystal's. The values in HSE06 and PBEsol are single points on r²SCAN's structures, scaled evenly to each method's own bulk volume. The bicrystal's mesh has 5 k-points (3 in HSE06), a Gaussian smearing of 0.01 eV is extrapolated to none, and the smooth cutoff's middle is 450 eV in r²SCAN, 300 eV in HSE06 and 450 eV in PBEsol. The search for lower electronic states was on for these energies.", "search": "Potentials only proposed the structures. 7,030 trials, many with annealing, varied the grains' slide and the boundary's number of atoms, in one coincidence cell alone. Most ran on Tersoff's and Kumagai's potentials for silicon, scaled to this lattice, and the learned potential PET-MAD ranked the best. The first two searches, which were independent, did not end on the same energy. r²SCAN relaxed 3 candidates, and this is the lowest that ended soundly, or the simplest within 0.003 J/m² plus 0.7% of it. The cut is the weakest that the potential found among 123 flat and wavy ones, with the two weakest compared in r²SCAN.", "lab_check": "Our energies of semiconductors' boundaries have no lab check, as we found no usable measurement in Si or Ge.", "our_tests": "These are of samples from all our crystals. Of 62 boundaries searched again, about three times as long and from other seeds, 4 fell by 3 to 5% in energy and no other by over 1%. In 30, grains 1.7 times as thick changed the energy by 1.3% on average (at most 6.5%), and the excess volume by 0.03 Å (10% of its mean). Relaxing 13 again, with no symmetry and the program's own tolerances and test for saddles, left 12 within 0.5%, while one grain of the other transformed. On six, VASP's r²SCAN was within 3% of our DFT code's in the work of separation, and in the energy within 4%, or 0.003 J/m² for a twin of 0.02.", "doubts": ["Its work of separation is an upper bound, as a larger repeat or a further search may find a weaker cut."], "geometry": {"relation": "The upper grain is the lower one turned by 180° about the boundary's normal.", "disorientation_deg": 14.2, "lower_grain's_directions": {"x": "[001]", "y": "[1-80]"}, "r²SCAN_lattice_constants_A": [5.444, 5.444, 5.444], "in_series": ["symmetric tilt about [001], at 14.2° (the tilt angle, which is 0° on (100))"]}, "boundary_energy_J_m2": {"r²SCAN": 0.723, "HSE06": 0.713, "PBEsol": 0.613}, "work_of_separation_J_m2": {"r²SCAN": 2.54, "HSE06": 2.56, "PBEsol": 2.47}, "agreement": "The methods agree on the sign of the boundary's energy, and span 15% of r²SCAN's value. The methods agree on the sign of the work of separation, and span 4% of r²SCAN's value.", "r²SCAN_plain_faces": {"about": "r²SCAN relaxed the perfect crystal's slab, 14 Å thick or more and in its smallest repeat, at the flat cut on this plane that the potential found weakest. Where the grains' planes differ, it's the mean of their two slabs. The work to those faces is the work of that cleaving less the boundary's energy.", "work_of_cleaving_the_perfect_crystal_J_m2": 3.34, "work_of_separation_to_those_faces_J_m2": 2.61}, "r²SCAN_form": {"about": "A bond joins atoms within 2.95 Å. An atom is disturbed if its nearest shells, of twelve or more atoms, lie, as a root mean square, over a tenth of the shortest bond from their places in either grain. A hole's radius is the distance from its middle to the nearest nucleus. Counts are for one boundary.", "excess_volume_A3_per_A2": 0.1, "repeat_in_coincidence_cells": 1, "repeat's_area_A2": 119.5, "the_boundary's_plane_is": "no mirror or glide plane", "disturbed_atoms_per_nm2": 38.5, "net_bonds_missing_per_nm2": 0.0, "bonds_cut_in_separation_per_nm2": 11.7, "shortest_distances_A": {"bicrystal": {"Si–Si": 2.28}, "bulk": {"Si–Si": 2.36}}, "roomiest_hole's_radius_A": {"bicrystal": 2.66, "bulk": 2.36}}, "r²SCAN_sites": {"about": "The 12 most disturbed of the boundary's unlike sites, and then the bulk's.", "columns": ["element", "height_over_the_boundary_A", "in_each_repeat", "bonds", "shortest_bond_A", "mean_bond_A", "voronoi_volume_A3"], "rows": [["Si", 0.6, 1, 4, 2.35, 2.41, 22.0], ["Si", 2.58, 1, 4, 2.32, 2.36, 20.5], ["Si", 0.62, 1, 4, 2.37, 2.43, 23.0], ["Si", -1.59, 1, 4, 2.35, 2.38, 20.3], ["Si", 0.12, 1, 4, 2.32, 2.35, 20.0], ["Si", 0.43, 1, 4, 2.32, 2.4, 21.1], ["Si", -1.86, 1, 4, 2.34, 2.37, 20.0], ["Si", -0.45, 1, 4, 2.33, 2.36, 19.5], ["Si", 2.76, 1, 4, 2.35, 2.37, 20.9], ["Si", -0.89, 1, 4, 2.34, 2.38, 21.8], ["Si", 1.03, 1, 4, 2.28, 2.32, 19.0], ["Si", 0.1, 1, 4, 2.29, 2.33, 19.1], ["Si", "bulk", null, 4, 2.36, 2.36, 20.2]]}, "band_edges_eV": {"about": "The bicrystal's levels are of its sampled k-points alone, which can miss their extremes by tenths of an eV, and a level within about 0.05 eV of an edge can't be told from it. The grains' edges are the perfect crystal's, aligned by the potentials at the atoms in their middles, and where the grains differ, the edge nearer to midgap is taken, and their offset alone narrows the cell's gap. A level beyond its edge, or a gap wider than the crystal's, comes from that sampling or the thin grains, and means only that no level was found in the gap there.", "r²SCAN": {"gap": 0.82, "the_perfect_crystal's_gap": 0.78, "highest_filled_level_over_the_valence_edge": -0.02, "lowest_empty_level_over_the_conduction_edge": 0.01}, "HSE06": {"gap": 1.19, "the_perfect_crystal's_gap": 1.14, "highest_filled_level_over_the_valence_edge": -0.02, "lowest_empty_level_over_the_conduction_edge": 0.03}, "PBEsol": {"gap": 0.55, "the_perfect_crystal's_gap": 0.48, "highest_filled_level_over_the_valence_edge": -0.03, "lowest_empty_level_over_the_conduction_edge": 0.04}}, "r²SCAN_other_forms": [{"repeat_in_coincidence_cells": 1, "boundary_energy_J_m2": 0.78, "excess_volume_A3_per_A2": 0.06}, {"repeat_in_coincidence_cells": 1, "boundary_energy_J_m2": 0.797, "excess_volume_A3_per_A2": 0.12}], "r²SCAN_structure": {"about": "The relaxed bicrystal, in Cartesian Å. One boundary lies at z = 17.66, and the other at about 0.", "cell": [[5.444, 0.0, 0.0], [2.722, 21.946, 0.0], [0.0, 0.0, 35.318]], "atoms": ["Si 6.79 12.77 0.02", "Si 4.05 15.53 0.04", "Si 6.74 18.25 0.06", "Si 3.95 20.89 0.10", "Si 0.40 2.41 0.12", "Si 3.19 7.99 0.43", "Si 5.07 6.38 0.60", "Si 4.26 4.14 0.62", "Si 3.00 0.11 1.03", "Si 5.46 16.84 1.40", "Si 2.76 19.45 1.42", "Si 2.73 14.14 1.43", "Si 5.44 11.35 1.45", "Si 1.66 1.75 1.96", "Si 2.34 8.23 2.58", "Si 6.94 20.94 2.61", "Si 3.02 3.47 2.74", "Si 4.18 18.24 2.75", "Si 5.99 6.65 2.76", "Si 6.86 15.57 2.79", "Si 4.12 12.84 2.85", "Si 1.30 10.24 3.23", "Si 0.21 0.63 3.48", "Si 4.17 7.59 3.94", "Si 5.50 19.77 3.97", "Si 1.59 4.93 4.01", "Si 2.76 17.02 4.12", "Si 5.47 14.33 4.21", "Si 4.25 2.25 4.43", "Si 2.75 11.71 4.44", "Si 5.48 9.20 4.97", "Si 4.20 21.38 5.03", "Si 6.91 18.56 5.36", "Si 2.87 6.34 5.40", "Si 4.17 15.82 5.54", "Si 5.64 3.75 5.58", "Si 6.86 13.19 5.74", "Si 2.90 1.03 6.01", "Si 4.08 10.64 6.13", "Si 1.44 7.93 6.45", "Si 2.82 20.15 6.47", "Si 5.52 17.35 6.78", "Si 4.25 5.19 6.87", "Si 2.79 14.67 7.03", "Si 1.50 2.54 7.15", "Si 5.50 12.08 7.33", "Si 6.92 21.74 7.55", "Si 2.78 9.42 7.67", "Si 4.19 18.93 7.93", "Si 5.55 6.77 8.02", "Si 6.91 16.19 8.26", "Si 2.86 4.02 8.37", "Si 4.16 13.55 8.59", "Si 5.58 1.33 8.67", "Si 1.40 10.89 8.88", "Si 5.56 20.51 9.03", "Si 4.16 8.27 9.21", "Si 2.83 17.73 9.43", "Si 1.48 5.57 9.52", "Si 5.55 15.03 9.78", "Si 4.21 2.82 9.87", "Si 2.78 12.36 10.11", "Si 1.48 0.12 10.16", "Si 5.50 9.76 10.46", "Si 6.92 19.30 10.54", "Si 2.80 7.11 10.73", "Si 4.21 16.56 10.95", "Si 5.54 4.39 11.03", "Si 6.88 13.84 11.34", "Si 2.84 1.62 11.36", "Si 2.85 20.86 11.64", "Si 4.12 11.24 11.70", "Si 1.44 8.59 11.98", "Si 5.59 18.11 12.07", "Si 4.19 5.94 12.22", "Si 2.87 15.32 12.46", "Si 1.48 3.18 12.50", "Si 4.21 0.39 12.83", "Si 5.49 12.73 12.92", "Si 4.20 19.68 13.15", "Si 2.77 10.07 13.26", "Si 5.49 7.44 13.51", "Si 7.00 16.88 13.53", "Si 2.78 4.76 13.67", "Si 5.54 1.96 13.95", "Si 4.15 14.25 14.16", "Si 5.63 21.11 14.36", "Si 6.80 11.54 14.48", "Si 2.91 18.43 14.66", "Si 4.14 8.92 14.82", "Si 1.44 6.25 14.96", "Si 4.20 3.55 15.06", "Si 5.64 15.86 15.14", "Si 1.49 0.70 15.35", "Si 2.70 13.03 15.69", "Si 6.52 19.40 15.80", "Si 4.76 17.83 16.07", "Si 5.46 10.42 16.14", "Si 2.74 7.73 16.30", "Si 5.49 5.00 16.37", "Si 2.82 2.30 16.41", "Si 6.85 14.69 16.77", "Si 3.33 21.57 17.21", "Si 3.99 11.91 17.37", "Si 1.38 9.18 17.68", "Si 4.12 6.42 17.70", "Si 1.43 3.70 17.72", "Si 4.22 1.05 17.76", "Si 7.76 19.54 17.78", "Si 4.98 13.96 18.09", "Si 3.09 15.57 18.26", "Si 3.90 17.81 18.28", "Si 5.17 21.83 18.69", "Si 2.71 5.11 19.06", "Si 5.41 2.50 19.08", "Si 5.44 7.81 19.09", "Si 2.73 10.60 19.11", "Si 6.50 20.20 19.62", "Si 5.82 13.72 20.24", "Si 1.23 1.00 20.27", "Si 5.15 18.48 20.40", "Si 3.98 3.71 20.41", "Si 2.18 15.30 20.41", "Si 1.30 6.38 20.45", "Si 4.04 9.10 20.51", "Si 6.87 11.71 20.89", "Si 7.95 21.31 21.14", "Si 4.00 14.35 21.60", "Si 2.67 2.18 21.63", "Si 6.57 17.02 21.67", "Si 5.41 4.92 21.78", "Si 2.70 7.62 21.87", "Si 3.92 19.70 22.09", "Si 5.42 10.24 22.10", "Si 2.69 12.74 22.63", "Si 3.97 0.57 22.69", "Si 1.26 3.39 23.01", "Si 5.30 15.60 23.06", "Si 4.00 6.12 23.20", "Si 2.53 18.20 23.24", "Si 1.30 8.75 23.40", "Si 5.27 20.92 23.67", "Si 4.09 11.30 23.79", "Si 6.73 14.02 24.11", "Si 5.35 1.80 24.13", "Si 2.65 4.60 24.44", "Si 3.91 16.76 24.53", "Si 5.38 7.28 24.69", "Si 6.67 19.41 24.80", "Si 2.67 9.86 24.99", "Si 1.24 0.21 25.21", "Si 5.38 12.52 25.33", "Si 3.97 3.02 25.59", "Si 2.61 15.18 25.68", "Si 1.26 5.76 25.92", "Si 5.31 17.93 26.03", "Si 4.01 8.40 26.25", "Si 2.59 20.61 26.33", "Si 6.76 11.05 26.54", "Si 2.61 1.43 26.69", "Si 4.00 13.67 26.87", "Si 5.34 4.22 27.09", "Si 6.68 16.37 27.18", "Si 2.62 6.92 27.44", "Si 3.96 19.12 27.53", "Si 5.38 9.59 27.77", "Si 6.68 21.83 27.82", "Si 2.66 12.19 28.12", "Si 1.25 2.64 28.19", "Si 5.36 14.84 28.39", "Si 3.95 5.39 28.61", "Si 2.62 17.56 28.68", "Si 1.29 8.11 29.00", "Si 5.33 20.33 29.02", "Si 5.31 1.09 29.30", "Si 4.04 10.71 29.36", "Si 6.73 13.36 29.64", "Si 2.58 3.84 29.73", "Si 3.98 16.01 29.88", "Si 5.29 6.62 30.11", "Si 6.69 18.77 30.16", "Si 3.96 21.56 30.49", "Si 2.68 9.22 30.58", "Si 3.97 2.27 30.81", "Si 5.40 11.88 30.92", "Si 2.67 14.50 31.17", "Si 1.16 5.06 31.19", "Si 5.38 17.19 31.33", "Si 2.63 19.99 31.61", "Si 4.01 7.70 31.82", "Si 2.54 0.84 32.02", "Si 1.37 10.41 32.14", "Si 5.26 3.51 32.32", "Si 4.03 13.02 32.48", "Si 6.72 15.70 32.62", "Si 3.97 18.39 32.72", "Si 2.52 6.09 32.80", "Si 6.67 21.24 33.01", "Si 5.47 8.91 33.34", "Si 1.65 2.55 33.46", "Si 3.41 4.12 33.73", "Si 2.71 11.52 33.80", "Si 5.43 14.22 33.96", "Si 2.68 16.94 34.03", "Si 5.34 19.64 34.07", "Si 1.32 7.26 34.43", "Si 4.84 0.38 34.87", "Si 4.18 10.03 35.03"]}, "notes_on_the_results": {"doubts": ["In r²SCAN, HSE06 and PBEsol the cleaved cell is spin-polarised."]}, "run_times": ["search for the boundary's low forms, on Tersoff's potential for silicon (in LAMMPS) and the learned potential PET-MAD, 2 runs: 2,099 to 2,765 s each on 16 vCPUs (AMD EPYC).", "search for the boundary's low forms, on Kumagai's potential for silicon (in LAMMPS) and the learned potential PET-MAD, 2 runs: 2,148 to 2,788 s each on 16 vCPUs (AMD EPYC).", "r²SCAN relaxation of the bulk, in our DFT code (2 atoms): 4 s on 16 vCPUs (AMD EPYC).", "r²SCAN relaxation of one form of the boundary, with single points of it and of the perfect crystal, in our DFT code, 3 runs (204 to 208 atoms): 175 to 298 s each on 16 vCPUs (AMD EPYC, Intel Xeon).", "r²SCAN single points of the bicrystal and the perfect crystal, in our DFT code, 3 runs (204 to 208 atoms): 189 to 331 s each on 32 vCPUs (AMD EPYC, Intel Xeon).", "search for the weakest cut, on the learned potential PET-MAD (208 atoms): 369 s on 16 vCPUs (AMD EPYC).", "r²SCAN relaxation and single point of the cleaved cell, in our DFT code, 2 runs (208 atoms): 808 to 7,161 s each on 32 vCPUs (AMD EPYC 9755, Intel Xeon).", "HSE06 relaxation of the bulk, in our DFT code (2 atoms): 17 s on 16 vCPUs (AMD EPYC).", "HSE06 single points of the bicrystal and the perfect crystal, in our DFT code (208 atoms): 47 s on one H100.", "HSE06 single point of the cleaved cell, in our DFT code (208 atoms): 125 s on one H100.", "PBEsol relaxation of the bulk, in our DFT code (2 atoms): 4 s on 16 vCPUs (AMD EPYC).", "PBEsol single points of the bicrystal and the perfect crystal, in our DFT code (208 atoms): 336 s on 16 vCPUs (Intel Xeon).", "PBEsol single point of the cleaved cell, in our DFT code (208 atoms): 1,993 s on 32 vCPUs (AMD EPYC 9755).", "search for the perfect crystal's weakest flat cut, on the learned potential PET-MAD (84 atoms): 67 s on 8 vCPUs (AMD EPYC).", "r²SCAN relaxation and single point of the cleaved cell, in our DFT code (84 atoms): 1,136 s on 16 vCPUs (Intel Xeon)."]}